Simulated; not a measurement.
{"formula": "Ba3Zn10In", "space_group": "Immm", "property": "plasma frequency and Fermi velocity", "method": {"name": "r²SCAN", "program": "The DFT code and BoltzTraP2 26.3.1", "known_error": "In our tests on 28 metals, its plasma frequencies missed the measured ones by 13% in the median and were mostly too high, most of all in the magnets Fe and FeSn, at 1.7 and 2.6 times the measured."}, "notes": ["BoltzTraP2 interpolated the bands from 2022 irreducible k-points. The sums over the Fermi surface are at 300 K, without spin–orbit coupling. The plasma frequency is Drude's, unscreened. All electrons are taken to have one mean free path λ, which isn't calculated. Correlations that make electrons heavier are left out."], "caution": "The crystal's structure or ground state is in some doubt; see the notes after the results.", "structure": {"cell": {"a": 4.698, "b": 9.534, "c": 14.028}, "sites": [["Ba", "2a", 0, 0, 0], ["Ba", "4i", 0, 0, 0.3013], ["Zn", "4h", 0, 0.2067, 0.5], ["Zn", "8l", 0, 0.2752, 0.1415], ["Zn", "8l", 0, 0.3559, 0.3398], ["In", "2d", 0.5, 0, 0.5]], "relaxed_in": "r²SCAN", "starting_structure": "a guess, made by putting other elements into another crystal's structure, and relaxing or resizing it with learned potentials"}, "values": {"plasma_frequency_eV": 3.42, "rms_fermi_velocity_1e5_m_per_s": 5.07, "resistivity_times_mean_free_path_1e-16_ohm_m2": 23.3, "lowest_plasma_frequency_eV": 2.9, "highest_plasma_frequency_eV": 3.76, "resistivity_times_mean_free_path_along_best_axis_1e-16_ohm_m2": 19.4, "resistivity_times_mean_free_path_along_worst_axis_1e-16_ohm_m2": 32.8}, "ground_state": {"method": "r²SCAN", "program": "dft", "energy_above_hull_meV_per_atom": 113, "magnetic_order": "none"}, "notes_on_the_results": {"notes": ["The plasma frequency is 3.76 eV along c, 3.54 along a and 2.90 along b, with a root mean square of 3.42. On their own k-mesh, these sums have 0.39 states per eV and atom at the Fermi level.", "The resistivity times λ is 19.4 × 10⁻¹⁶ Ω m² along c, 21.3 along a and 32.8 along b, with a harmonic mean of 23.3.", "The remaining notes are on the crystal's structure and ground state.", "Started from a learned potential's guess instead, DFT relaxes the crystal into another form, with space group Immm and 23.05 Å³ per atom, which is 20 meV per atom lower, and which the energy above the hull doesn't count."]}, "run_times": {"this_property": ["r²SCAN single point with band energies, 9 runs (14 atoms, 135 k-points): from 8 s (bands at 54 k-points) to 75 s (bands at 2,022 k-points) on 16 vCPUs, summing to 5.7 min.", "BoltzTraP2, band interpolation and Boltzmann transport, 5 runs (14 atoms, 7 bands): from 6 s (54 irreducible k-points) to 42 s (2,022 irreducible k-points) on 4 vCPUs (AMD EPYC), summing to 77 s.", "Together these used 96 vCPU-minutes."]}}